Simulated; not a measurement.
{"material": "Fm-3m Li₂Se(110) on Pm-3m CsPbBr₃(110)", "family": "junctions of semiconductors and insulators", "design": {"substrate": "CsPbBr3 Pm-3m", "film": "Li2Se", "fit": 1}, "method": "One abrupt interface between two stoichiometric slabs in vacuum, at 0 K, with the film strained to the substrate. Indices are on the axes of each space group's standard setting. Each crystal was relaxed beforehand in r²SCAN+rVV10 in VASP. The learned potential PET-MAD ranked its faces and endings, and with D3 chose the arrangement, and but for magnetic metals and some other magnets set the film's thinning and inner displacements and each slab's far face, which DFT holds as they are. r²SCAN+rVV10 in our DFT code (PAW, 480 eV, dipole correction) relaxed up to 6 Å on each side of the interface, and the same atoms of each slab alone, for up to three pairs of endings. The values are those of the pair with the highest work of separation less the cost of its two cuts, which is the potential's less what the bare slabs gain in DFT. Band edges are those of the unstrained bulk crystals in HSE06, plus any spin–orbit shift, lined up by the atoms' potentials in each slab's middle, and followed to the interface along any field there. The spin–orbit shifts of CsPbBr₃ are HSE06's own, on that build. They're how far the whole zone's edges move, against the mean potential, when the coupling is turned on. The spin–orbit shifts of Li₂Se are from r²SCAN in VASP.", "check_against_measurements": {"summary": "The valence offsets were compared with published measurements on 103 pairs, whatever face was measured, and the conduction offsets on 40, many of them derived from measured gaps. They were 0.91 and 0.93 eV off (root mean square). Half of the valence offsets were within 0.38 eV, but 19 missed by over 1 eV, and the worst by 3.9 eV. Sorted afterwards, those with a face that is said to be made neutral by a partly filled plane, or with a warning of a field, did no better than predicting no change, and those with a gap of over 6 eV were about 1.2 eV off. The work and the dipole are unchecked. About a fifth of the library was added after this comparison: most of its magnets, ordered alloys and semimetals, every crystal of over 24 atoms, and those with Pr, Nd or a noble gas.", "properties": {"valence offset": {"bar": "missed, with a mean error in a change of 0.92 eV, against a bar of 0.35 and 1.76 for predicting no change", "least_change_taken_as_resolved": "0.95 eV"}, "conduction offset": {"bar": "missed, with a mean error in a change of 0.70 eV, against a bar of 0.35 and 1.42 for predicting no change", "least_change_taken_as_resolved": "0.95 eV"}}}, "known_limit": "Our DFT code often warns that a k-mesh, which is shifted off Γ, lacks the crystal's symmetry. For 107 bulk crystals with that warning, the HSE06 gaps were within 0.1 eV of VASP's. Its effect on the slabs is untested.", "warnings": ["Nothing tests how far the two crystals would react in time, or whether this interface could be grown. Other faces, endings or oxygen contents can give very different values."], "caution": "Some of these results are doubtful; see the notes after them.", "substrate": {"formula": "CsPbBr3", "space_group": "Pm-3m", "lattice_lengths_A": [5.88, 5.88, 5.88], "face": "(110)", "cells_in_the_ending": 1, "outer_planes_before_relaxing": "Br, CsPbBr at 2.1 Å (the cut goes through a plane of Br₂, and leaves it partly filled, with Br)", "on_the_relaxed_bare_face": "each element's outermost atom lies at a depth of 0.0 Å for Br, 1.2 Å for Pb and 1.8 Å for Cs", "hse06_gap_eV": 0.8, "r2scan_rvv10_gap_without_spin_orbit_coupling_eV": 1.89, "spin_orbit_coupling_included": true, "bare_ionisation_energy_eV": 5.36, "bare_electron_affinity_eV": 4.56}, "film": {"formula": "Li2Se", "space_group": "Fm-3m", "lattice_lengths_A": [5.954, 5.954, 5.954], "face": "(110)", "cells_in_the_ending": 1, "outer_planes_before_relaxing": "Li₂Se, Li₂Se at 2.1 Å", "on_the_relaxed_bare_face": "each element's outermost atom lies at a depth of 0.0 Å for Se and 0.1 Å for Li", "note": "The lattice lengths are the unstrained crystal's, and the bare levels the strained film's.", "hse06_gap_eV": 3.68, "r2scan_rvv10_gap_without_spin_orbit_coupling_eV": 3.4, "spin_orbit_coupling_included": true, "bare_ionisation_energy_eV": 5.71, "bare_electron_affinity_eV": 2.03}, "fit": "2 cells of Li₂Se(110) on 1 of CsPbBr₃(110), with [001] along [001], in 48.9 Å² and 79 atoms; the film is strained by −1.2% and −1.2% in the plane and +0.6% along its normal", "values": {"valence_offset_eV": -0.65, "conduction_offset_eV": 2.23, "work_of_separation_J_per_m2": 0.54, "shortest_distance_across_A": 2.55, "interface_dipole_eV": -0.3, "alignment": "straddling (type I), with the lower conduction edge in CsPbBr₃ and the higher valence edge in CsPbBr₃"}, "standard_errors": {}, "definitions": {"valence_offset_eV": "The film's valence edge less the substrate's.", "conduction_offset_eV": "The film's conduction edge less the substrate's.", "work_of_separation_J_per_m2": "The energy to part the interface into two relaxed slabs, with the film still strained.", "shortest_distance_across_A": "The shortest distance between an atom of the substrate and one of the film.", "interface_dipole_eV": "How far joining raises the film's levels against the substrate's, from where a common vacuum level puts them."}, "search": ["the learned potential PET-MAD, with D3's dispersion, relaxed 32 placings, and has a work of separation of 0.61 J/m² for this one", "CsPbBr₃ ends, before relaxing and in one cell of its face, in Br, CsPbBr at 2.1 Å (the cut goes through a plane of Br₂, and leaves it partly filled, with Br)", "Li₂Se ends, before relaxing and in one cell of its face, in Li₂Se, Li₂Se at 2.1 Å"], "other_endings": [], "bonding": "shortest distance across 2.55 Å (Li–Br, the film's atom first); contacts within 1.17 times their covalent radii and 0.7 Å of both atoms' shortest: Li–Br 8.2 per nm² at 2.55–2.56 Å, Se–Pb 2.0 per nm² at 2.92 Å, Se–Cs 2.0 per nm² at 3.67 Å", "structure": {"cell_A": [[5.88, 0.0, 0.0], [0.0, 8.316, 0.0], [0.0, 0.0, 51.2]], "symbols": "Br Cs Pb Br Br Br Cs Pb Br Br Br Cs Pb Br Br Br Cs Pb Br Br Br Cs Pb Br Br Li Li Se Li Li Se Li Li Se Li Li Se Li Li Se Li Li Se Li Li Se Li Li Se Li Li Se Li Li Se Li Li Se Li Li Se Li Li Se Li Li Se Li Li Se Li Li Se Li Li Se Li Li Se", "substrate_atoms": 25, "positions_from_the_learned_potential_A": [[2.94, 7.05, 6.59], [5.88, 8.3, 8.37], [2.93, 4.54, 7.8], [5.88, 4.3, 8.2], [2.93, 1.88, 9.8], [2.94, 5.79, 10.35], [0.0, 4.16, 12.07], [2.94, 0.0, 12.07], [0.0, 0.0, 12.07], [2.94, 6.24, 14.15], [2.94, 2.08, 14.15], [0.0, 0.0, 16.23], [2.94, 4.16, 16.23], [0.0, 4.16, 16.23], [2.94, 2.08, 18.31], [2.94, 6.24, 18.31], [0.0, 4.16, 20.39], [2.94, 0.0, 20.39], [0.0, 0.0, 20.39], [3.1, 5.99, 22.31], [3.0, 2.31, 22.3], [4.91, 0.03, 24.16], [3.29, 4.17, 25.0], [1.41, 2.13, 25.75], [1.42, 6.23, 25.73], [5.63, 2.09, 44.5], [2.99, 2.09, 44.5], [4.31, 0.01, 44.61], [2.87, 0.01, 42.5], [5.74, 0.01, 42.51], [1.37, 2.09, 42.54], [5.79, 2.09, 40.4], [2.84, 2.09, 40.4], [4.31, 0.01, 40.38], [2.85, 0.01, 38.29], [5.78, 0.01, 38.29], [1.37, 2.09, 38.29], [5.79, 2.09, 36.18], [2.84, 2.09, 36.18], [4.31, 0.01, 36.18], [2.85, 0.01, 34.06], [5.78, 0.01, 34.06], [1.37, 2.09, 34.06], [5.79, 2.09, 31.96], [2.84, 2.09, 31.96], [4.31, 0.01, 31.98], [2.88, 0.01, 29.87], [5.78, 0.01, 29.86], [1.37, 2.1, 29.87], [5.76, 2.08, 27.78], [2.88, 1.99, 27.82], [4.37, 0.01, 27.8], [5.63, 6.25, 44.5], [2.99, 6.25, 44.5], [4.31, 4.17, 44.61], [2.87, 4.17, 42.5], [5.74, 4.17, 42.51], [1.37, 6.25, 42.54], [5.79, 6.25, 40.4], [2.84, 6.25, 40.4], [4.31, 4.17, 40.38], [2.85, 4.17, 38.29], [5.78, 4.17, 38.29], [1.37, 6.25, 38.29], [5.79, 6.25, 36.18], [2.84, 6.25, 36.18], [4.31, 4.17, 36.18], [2.85, 4.17, 34.06], [5.78, 4.17, 34.06], [1.37, 6.25, 34.06], [5.78, 6.25, 31.97], [2.84, 6.25, 31.96], [4.31, 4.17, 31.95], [2.82, 4.17, 29.85], [5.79, 4.18, 29.86], [1.37, 6.24, 29.87], [5.76, 6.26, 27.76], [2.88, 6.36, 27.81], [4.26, 4.17, 27.72]], "relaxed_positions_A": [[2.94, 7.05, 6.59], [5.88, 8.3, 8.37], [2.93, 4.54, 7.8], [5.88, 4.3, 8.2], [2.93, 1.88, 9.8], [2.94, 5.79, 10.35], [0.0, 4.16, 12.07], [2.94, 0.0, 12.07], [0.0, 0.0, 12.07], [2.94, 6.24, 14.15], [2.94, 2.08, 14.15], [0.0, 0.0, 16.23], [2.94, 4.16, 16.23], [0.0, 4.16, 16.23], [2.94, 2.08, 18.31], [2.94, 6.24, 18.31], [0.0, 4.16, 20.39], [2.94, 0.0, 20.39], [0.0, 0.0, 20.39], [3.09, 5.99, 22.33], [3.02, 2.32, 22.32], [4.94, 0.02, 24.15], [3.31, 4.17, 24.96], [1.41, 2.16, 25.72], [1.42, 6.19, 25.7], [5.63, 2.09, 44.55], [2.98, 2.09, 44.55], [4.31, 0.01, 44.66], [2.86, 0.01, 42.55], [5.74, 0.01, 42.56], [1.37, 2.09, 42.59], [5.78, 2.09, 40.45], [2.84, 2.09, 40.44], [4.31, 0.01, 40.43], [2.85, 0.01, 38.34], [5.78, 0.01, 38.34], [1.37, 2.09, 38.34], [5.79, 2.09, 36.22], [2.84, 2.09, 36.22], [4.31, 0.01, 36.22], [2.85, 0.01, 34.11], [5.78, 0.01, 34.11], [1.37, 2.09, 34.11], [5.79, 2.09, 31.99], [2.83, 2.09, 31.98], [4.31, 0.01, 32.0], [2.88, 0.01, 29.87], [5.77, 0.01, 29.86], [1.37, 2.1, 29.87], [5.77, 2.09, 27.76], [2.87, 2.0, 27.8], [4.36, 0.01, 27.78], [5.63, 6.25, 44.55], [2.98, 6.25, 44.55], [4.31, 4.17, 44.66], [2.86, 4.17, 42.55], [5.74, 4.17, 42.56], [1.37, 6.25, 42.59], [5.78, 6.25, 40.45], [2.84, 6.25, 40.44], [4.31, 4.17, 40.43], [2.85, 4.17, 38.34], [5.78, 4.17, 38.34], [1.37, 6.25, 38.34], [5.79, 6.25, 36.22], [2.84, 6.25, 36.22], [4.31, 4.17, 36.22], [2.85, 4.17, 34.11], [5.78, 4.17, 34.11], [1.37, 6.25, 34.11], [5.79, 6.26, 31.99], [2.83, 6.25, 31.98], [4.31, 4.17, 31.97], [2.82, 4.17, 29.86], [5.78, 4.17, 29.88], [1.37, 6.25, 29.87], [5.77, 6.26, 27.75], [2.87, 6.35, 27.8], [4.27, 4.17, 27.72]], "largest_force_eV_per_A": 0.026}, "notes_on_the_results": {"warnings": ["CsPbBr₃'s bare levels, and so the dipole, are those of its partly filled plane, and may be far from a real surface's. So may the line-up, where the crystals hardly bond.", "The joined cell has rearranged, moving an atom of Br in CsPbBr₃ by 2.7 Å, and another search could end elsewhere.", "The crystals have begun to react or mix, and the values include that. These atoms have lost at least half of their shortest bonds to their own crystal, and are bonded to the other: 1 Br of CsPbBr₃ (from Pb to Li).", "The comparison with measurements had no search of the whole zone, and took every spin–orbit shift from r²SCAN, so it doesn't test how the edges of CsPbBr₃ are found here."]}, "run_times": ["structure search with the learned potential PET-MAD and D3 (79 atoms): 169 s on 16 vCPUs (AMD EPYC).", "r²SCAN+rVV10 potentials and edges of a bulk crystal in our DFT code, 2 runs (3 to 5 atoms): 4 to 9 s each on 16 vCPUs (AMD EPYC).", "HSE06 band edges of a bulk crystal in our DFT code, 2 runs (3 to 5 atoms): 5 to 9 s each on 16 vCPUs (AMD EPYC).", "r²SCAN+rVV10 relaxation of a slab in our DFT code, 3 runs (25 to 79 atoms): 32 to 71 s each on 16 vCPUs (AMD EPYC, Intel Xeon).", "r²SCAN+rVV10 single point of a slab in our DFT code, 3 runs (25 to 79 atoms): 17 to 117 s each on 16 vCPUs (AMD EPYC, Intel Xeon).", "HSE06 band edges of CsPbBr₃, at listed points and over the zone, in our DFT code (5 atoms): 12 s on 16 vCPUs (Intel Xeon).", "HSE06 band edges of CsPbBr₃ over the zone, without and with spin–orbit coupling, each started from r²SCAN, in our DFT code (5 atoms): 129 s on 16 vCPUs (Intel Xeon).", "HSE06 band edges of Li₂Se, at listed points and over the zone, in our DFT code (3 atoms): 9 s on 16 vCPUs (AMD EPYC)."]}